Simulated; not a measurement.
{"series": "Defects on a site of Cd in zinc-blende CdTe, at the charge 0", "what_changes": "the guest", "about": "These values are gathered from the members' own records, and the series may have further members that aren't given here. A pair of members is compared in the methods that have both. The methods disagree on it if two put it in opposite orders, each by more than any stated margin, and it's otherwise too close to tell if one is within that margin. Signs are counted likewise. A percentage is null where the mean size is within the margin. Agreement between methods doesn't show that they're right.", "quantities": [{"quantity": "the relaxation volume, in Å³", "methods_and_checks": ["Plane-wave PAW DFT, from supercells' stresses, with each method on its own lattice. Against measurements, and as a share of their mean size, HSE06 missed the volumes of 12 dopants in Si, Ge, GaAs and diamond by 20% on average, the pressure shifts of 16 levels in Si, Ge, GaAs and InP by 19%, and the traceless dipoles of 6 defects in Si and diamond by 26%, with every clear sign right. Most of those levels' shifts are largely the band's own. No other host was checked, and so no oxide or nitride."], "members": [{"member": "Ag on a site of Cd", "HSE06": -6.9, "DD-r²SCAN": -7.3, "r²SCAN": -7.9}, {"member": "Au on a site of Cd", "HSE06": -10.4, "DD-r²SCAN": -10.3, "r²SCAN": -10.7}, {"member": "Co on a site of Cd", "HSE06": -15.7, "DD-r²SCAN": -16.1, "r²SCAN": -19.3}, {"member": "Cr on a site of Cd", "HSE06": -7.6, "DD-r²SCAN": -7.4, "r²SCAN": -9.2}, {"member": "Cu on a site of Cd", "HSE06": -21.4, "DD-r²SCAN": -21.6, "r²SCAN": -23.3}, {"member": "Fe on a site of Cd", "HSE06": -11.5, "DD-r²SCAN": -11.9, "r²SCAN": -14.5}, {"member": "Ge on a site of Cd", "HSE06": 7.1, "DD-r²SCAN": 7.1, "r²SCAN": 6.9}, {"member": "Hg on a site of Cd", "HSE06": 0.0, "DD-r²SCAN": 0.0, "r²SCAN": 0.5}, {"member": "Ir on a site of Cd", "HSE06": -16.6, "DD-r²SCAN": -15.9, "r²SCAN": -16.8}, {"member": "Mn on a site of Cd", "HSE06": -5.9, "DD-r²SCAN": -5.8, "r²SCAN": -7.7}, {"member": "Mo on a site of Cd", "HSE06": -3.9, "DD-r²SCAN": -3.2, "r²SCAN": -4.2}, {"member": "Ni on a site of Cd", "HSE06": -18.1, "DD-r²SCAN": -18.1, "r²SCAN": -21.6}, {"member": "Os on a site of Cd", "HSE06": -18.8, "DD-r²SCAN": -18.2, "r²SCAN": -18.4}, {"member": "Pb on a site of Cd", "HSE06": 23.0, "DD-r²SCAN": 22.8, "r²SCAN": 22.8}, {"member": "Pd on a site of Cd", "HSE06": -15.6, "DD-r²SCAN": -15.2, "r²SCAN": -16.0}, {"member": "Pt on a site of Cd", "HSE06": -17.5, "DD-r²SCAN": -17.2, "r²SCAN": -17.5}, {"member": "Re on a site of Cd", "HSE06": -5.1, "DD-r²SCAN": -4.8, "r²SCAN": -5.9}, {"member": "Rh on a site of Cd", "HSE06": -14.7, "DD-r²SCAN": -13.9, "r²SCAN": -15.6}, {"member": "Ru on a site of Cd", "HSE06": -8.9, "DD-r²SCAN": -8.3, "r²SCAN": -10.2}, {"member": "Sb on a site of Cd", "HSE06": 15.7, "DD-r²SCAN": 14.9, "r²SCAN": 14.6}, {"member": "Sn on a site of Cd", "HSE06": 20.5, "DD-r²SCAN": 20.4, "r²SCAN": 20.3}, {"member": "Tc on a site of Cd", "HSE06": -1.8, "DD-r²SCAN": -1.0, "r²SCAN": -2.6}, {"member": "Te on a site of Cd", "HSE06": 17.6, "DD-r²SCAN": 17.5, "r²SCAN": 17.4}, {"member": "Ti on a site of Cd", "HSE06": -1.2, "DD-r²SCAN": -0.9, "r²SCAN": -2.6}, {"member": "W on a site of Cd", "HSE06": -6.6, "DD-r²SCAN": -6.3, "r²SCAN": -6.6}, {"member": "Zn on a site of Cd", "HSE06": -13.9, "DD-r²SCAN": -14.3, "r²SCAN": -14.8}, {"member": "a vacancy of Cd", "HSE06": -5.8, "DD-r²SCAN": -7.7, "r²SCAN": -8.9}, {"member": "vanadium on a site of Cd", "HSE06": -5.5, "DD-r²SCAN": -4.9, "r²SCAN": -7.0}], "agreement": {"margin": 0.7, "all methods": {"on_each_member's_sign": {"agree": 27, "disagree": 0, "too_close_to_tell": 1}, "on_each_pair's_order": {"agree": 350, "disagree": 5, "too_close_to_tell": 23}}, "DD-r²SCAN against HSE06": {"on_each_member's_sign": {"agree": 27, "disagree": 0, "too_close_to_tell": 1}, "on_each_pair's_order": {"agree": 359, "disagree": 1, "too_close_to_tell": 18}, "mean_difference": 0.0679, "mean_absolute_difference_as_percent_of_the_mean_size": 3.7, "mean_absolute_difference_in_changes_between_members_as_percent_of_their_mean_size": 4.6}, "r²SCAN against HSE06": {"on_each_member's_sign": {"agree": 27, "disagree": 0, "too_close_to_tell": 1}, "on_each_pair's_order": {"agree": 353, "disagree": 5, "too_close_to_tell": 20}, "mean_difference": -1.05, "mean_absolute_difference_as_percent_of_the_mean_size": 9.8, "mean_absolute_difference_in_changes_between_members_as_percent_of_their_mean_size": 9.4}}}]}